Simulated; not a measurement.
{"formula": "Cs2LiScAt6", "space_group": "Fm-3m", "property": "band gap", "method": {"name": "HSE06, without phonons or spin–orbit coupling, but for the values that name the coupling", "program": "dft", "known_error": "We have no test against measurement on compounds of Po or At, and in our tests on 56 of Tl, Pb or Bi, HSE06 without spin–orbit coupling missed the measured gap by 0.5 eV on average, and was usually too wide."}, "notes": ["The change that spin–orbit coupling makes to the gap is from HSE06 made self-consistent with it.", "In our tests on 16 gaps under 4 eV, HSE06 with the coupling was 0.2 eV narrower than measured on average, and it can be 1 eV narrower in an ionic crystal.", "The remaining notes are on the crystal's structure and ground state.", "Nearly all the compounds of At from which the hull is built are copies of like elements' compounds, so a missing competing phase is likelier than usual.", "Spin–orbit coupling, left out unless a result names it, is strong in At. In our r²SCAN tests it raised four astatides' formation energies by 0.2 eV per At atom, lowered KAtF₄'s by as much, and narrowed the astatides' gaps by up to 0.9 eV."], "structure": {"cell": {"a": 11.98}, "sites": [["Cs", "8c", 0.25, 0.25, 0.25], ["Li", "4a", 0, 0, 0], ["Sc", "4b", 0.5, 0.5, 0.5], ["At", "24e", 0.2523, 0, 0]], "relaxed_in": "r²SCAN+rVV10", "starting_structure": "a guess, made by putting other elements into a known structure and scaling its cell"}, "values": {"band_gap_eV": 2.79, "gap_type": "direct", "valence_top_at": "Γ", "conduction_bottom_at": "Γ", "least_direct_gap_eV": 2.79, "band_gap_with_spin_orbit_eV": 2.26, "least_direct_gap_with_spin_orbit_eV": 2.26}, "ground_state": {"method": "r²SCAN+rVV10", "program": "dft", "energy_above_hull_meV_per_atom": 19, "band_gap_eV": 2.06, "band_gap_with_spin_orbit_eV": 1.61, "magnetic_order": "none"}, "run_times": {"this_property": ["HSE06 single point with band energies (10 atoms, 3×3×3 k-mesh, bands at 3 k-points): 19 s on 16 vCPUs (AMD EPYC).", "HSE06 single point (10 atoms, 2×2×2 k-mesh): 11 s on 16 vCPUs (Intel Xeon).", "HSE06+SOC single point (10 atoms, 2×2×2 k-mesh): 2.8 min on 16 vCPUs (Intel Xeon).", "Together these used 52 vCPU-minutes."]}}